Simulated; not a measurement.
{"series": "Local modes of C_Si–Ge_Si in β-Si₃N₄, by charge", "what_changes": "the charge", "about": "These values are gathered from the members' own records, and the series may have further members that aren't given here. A pair of members is compared in the methods that have both. The methods disagree on it if two put it in opposite orders, each by more than any stated margin, and it's otherwise too close to tell if one is within that margin. Signs are counted likewise. A percentage is null where the mean size is within the margin. Agreement between methods doesn't show that they're right.", "quantities": [{"quantity": "the harmonic wavenumber of the highest local vibrational mode of the defect's light atoms and their neighbours, in cm⁻¹", "methods_and_checks": ["Plane-wave PAW DFT in VASP, by finite displacements, in cells of 64 to 224 sites. Each method relaxes the defect itself, on one fixed lattice. A mode counts as local only outside the host's phonon bands, so a defect with none may still vibrate faster than one whose mode lies in a gap between them. Another method's value is for the mode that is highest in r²SCAN, though it may not be that method's own highest. It's r²SCAN's value times their ratio, which may be from a smaller cell or fewer k-points. A small v is a vacancy. For modes of heavier atoms, r²SCAN passed a check against 45 measured lines in semiconductors, with none in an oxide. It found no mode for one. Its harmonic values of the rest were 2.0% off on average and 9% at worst, and its changes between defects in one host were 8% off, with the right sign in 269 of the 270 that were over 3%. HSE06 was about 2% off, and PBEsol and RPBE 3 to 4% too low."], "members": [{"member": "-2", "note": "In r²SCAN it lies in the gap between the host's phonon bands, from 735 to 854 cm⁻¹, but so near them that the longest longitudinal optical waves, which the cell lacks, may reach it. The light atom with the largest share is C (32%), which is nearest to N at 1.47 Å and N at 1.50 Å. The defect's other atoms may have a mode that lies higher, and above the bands.", "r²SCAN": 775.0, "HSE06": 784.0, "PBEsol": 770.0, "RPBE": 766.0}, {"member": "-1", "note": "In r²SCAN it lies in the gap between the host's phonon bands, from 735 to 854 cm⁻¹. It's mostly a motion of the atoms about the light ones. The defect has another mode, which lies higher and above the bands, but has no value here.", "r²SCAN": 816.0, "HSE06": 826.0, "PBEsol": 798.0, "RPBE": 806.0}, {"member": "0", "note": "In r²SCAN it lies in the gap between the host's phonon bands, from 735 to 854 cm⁻¹. It's mostly a motion of the atoms about the light ones.", "r²SCAN": 813.0, "HSE06": 823.0, "PBEsol": 810.0, "RPBE": 815.0}, {"member": "+1", "note": "In r²SCAN it lies 14% above the host's phonon bands. The light atom with the largest share is C (63%), which is nearest to N at 1.38 Å and N at 1.39 Å.", "r²SCAN": 1276.0, "HSE06": 1308.0, "PBEsol": 1272.0, "RPBE": 1270.0}], "agreement": {"margin": 10.0, "all methods": {"on_each_member's_sign": {"agree": 4, "disagree": 0}, "on_each_pair's_order": {"agree": 5, "disagree": 0, "too_close_to_tell": 1}}, "HSE06 against r²SCAN": {"on_each_member's_sign": {"agree": 4, "disagree": 0}, "on_each_pair's_order": {"agree": 5, "disagree": 0, "too_close_to_tell": 1}, "mean_difference": 15.2, "mean_absolute_difference_as_percent_of_the_mean_size": 1.7, "mean_absolute_difference_in_changes_between_members_as_percent_of_their_mean_size": 4.6}, "PBEsol against r²SCAN": {"on_each_member's_sign": {"agree": 4, "disagree": 0}, "on_each_pair's_order": {"agree": 5, "disagree": 0, "too_close_to_tell": 1}, "mean_difference": -7.5, "mean_absolute_difference_as_percent_of_the_mean_size": 0.8, "mean_absolute_difference_in_changes_between_members_as_percent_of_their_mean_size": 3.1}, "RPBE against r²SCAN": {"on_each_member's_sign": {"agree": 4, "disagree": 0}, "on_each_pair's_order": {"agree": 5, "disagree": 0, "too_close_to_tell": 1}, "mean_difference": -5.75, "mean_absolute_difference_as_percent_of_the_mean_size": 0.7, "mean_absolute_difference_in_changes_between_members_as_percent_of_their_mean_size": 2.6}}}]}